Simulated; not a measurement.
{"series": "Core-level shifts of the host's atoms around a guest on a site of O next to Zn on a site of Ga in β-Ga₂O₃", "what_changes": "the guest and the charge, and with them at times the shape or the kind of site", "about": "These values are gathered from the members' own records, and the series may have further members that aren't given here. A pair of members is compared in the methods that have both. The methods disagree on it if two put it in opposite orders, each by more than any stated margin, and it's otherwise too close to tell if one is within that margin. Signs are counted likewise. A percentage is null where the mean size is within the margin. Agreement between methods doesn't show that they're right.", "quantities": [{"quantity": "the O 1s shift of any O that is bonded to H, or else of the defect's own O, or else of the one whose bonds it changes most, or if our count of bonds finds none, of the one within 5.5 Å that has the largest initial-state shift, against its own site in the perfect crystal (or, if it's on none, the mean of the sites), in eV", "methods_and_checks": ["Each is a ΔSCF shift in VASP, with a whole core hole, on r²SCAN's structure in a cell of 170 sites, and is positive for a higher binding energy. A small v is a vacancy. This method missed its lab check: r²SCAN's shifts of hosts' atoms were a mean 56% off those measured for the same bonds at surfaces, at interfaces and in films, mostly too large at charged defects and too small at neutral ones, and its shifts of guests were 89% off. That of Si–H in silicon had the wrong sign, and no metal's line was checked."], "members": [{"member": "C_O–Zn_Ga(+3)", "note": "The O is on or near a site of its own, 1.3 Å from the nearest part of the defect, and has 1 C at 1.29 Å and 1 Ga at 2.12 Å. The empty site of O is of kind 2 of 3, which has 3 Ga at 1.84 to 1.94 Å in the perfect crystal. The site of Ga that holds Zn is of kind 1 of 2, which has 4 O at 1.84 to 1.87 Å in the perfect crystal.", "r²SCAN": 2.73, "HSE06": 2.77, "PBEsol": 2.52}, {"member": "Cl_O–Zn_Ga(0)", "note": "The O is on or near a site of its own, 1.9 Å from the nearest part of the defect, and has 2 Ga at 1.81 to 1.87 Å and 1 Zn at 1.86 Å. The site of O that holds Cl is of kind 3 of 3, which has 3 Ga at 1.84 to 1.94 Å in the perfect crystal. The site of Ga that holds Zn is of kind 1 of 2, which has 4 O at 1.84 to 1.87 Å in the perfect crystal. Another O's initial-state shift in r²SCAN is the other way, +0.31 eV against this one's -0.55.", "r²SCAN": -0.55, "HSE06": -0.58, "PBEsol": -0.51}, {"member": "F_O–Zn_Ga(0)", "note": "The O is on or near a site of its own, 1.9 Å from the nearest part of the defect, and has 2 Ga at 1.81 to 1.88 Å and 1 Zn at 1.87 Å. The site of O that holds F is of kind 3 of 3, which has 3 Ga at 1.84 to 1.94 Å in the perfect crystal. The site of Ga that holds Zn is of kind 1 of 2, which has 4 O at 1.84 to 1.87 Å in the perfect crystal. Another O's initial-state shift in r²SCAN is the other way, +0.27 eV against this one's -0.54.", "r²SCAN": -0.54, "HSE06": -0.57, "PBEsol": -0.5}, {"member": "S_O–Zn_Ga(+1)", "note": "The O is on or near a site of its own, 1.7 Å from the nearest part of the defect, and has 1 S at 1.71 Å and 2 Ga at 1.96 to 2.18 Å. The site of O that holds S is of kind 3 of 3, which has 3 Ga at 1.84 to 1.94 Å in the perfect crystal. The site of Ga that holds Zn is of kind 2 of 2, which has 6 O at 1.94 to 2.07 Å in the perfect crystal.", "r²SCAN": 2.06, "HSE06": 2.19, "PBEsol": 1.88}, {"member": "S_O–Zn_Ga(+3)", "note": "The O is on or near a site of its own, 1.6 Å from the nearest part of the defect, and has 1 S at 1.59 Å and 1 Ga at 1.93 Å. The empty site of Ga is of kind 2 of 2, which has 6 O at 1.94 to 2.08 Å in the perfect crystal. The empty site of O is of kind 1 of 3, which has 4 Ga at 1.87 to 2.07 Å in the perfect crystal.", "r²SCAN": 2.93, "HSE06": 2.98, "PBEsol": 2.74}], "agreement": {"margin": 0.1, "all methods": {"on_each_member's_sign": {"agree": 5, "disagree": 0}, "on_each_pair's_order": {"agree": 9, "disagree": 0, "too_close_to_tell": 1}}, "HSE06 against r²SCAN": {"on_each_member's_sign": {"agree": 5, "disagree": 0}, "on_each_pair's_order": {"agree": 9, "disagree": 0, "too_close_to_tell": 1}, "mean_difference": 0.032, "mean_absolute_difference_as_percent_of_the_mean_size": 3.2, "mean_absolute_difference_in_changes_between_members_as_percent_of_their_mean_size": 3.9}, "PBEsol against r²SCAN": {"on_each_member's_sign": {"agree": 5, "disagree": 0}, "on_each_pair's_order": {"agree": 9, "disagree": 0, "too_close_to_tell": 1}, "mean_difference": -0.1, "mean_absolute_difference_as_percent_of_the_mean_size": 7.5, "mean_absolute_difference_in_changes_between_members_as_percent_of_their_mean_size": 7.1}}}, {"quantity": "the Ga 2p shift of the defect's own Ga, or else of the one whose bonds it changes most, or if our count of bonds finds none, of the one within 5.5 Å that has the largest initial-state shift, against its own site in the perfect crystal (or, if it's on none, the mean of the sites), in eV", "methods_and_checks": ["Each is a ΔSCF shift in VASP, with a whole core hole, on r²SCAN's structure in a cell of 170 sites, and is positive for a higher binding energy. A small v is a vacancy. This method missed its lab check: r²SCAN's shifts of hosts' atoms were a mean 56% off those measured for the same bonds at surfaces, at interfaces and in films, mostly too large at charged defects and too small at neutral ones, and its shifts of guests were 89% off. That of Si–H in silicon had the wrong sign, and no metal's line was checked."], "members": [{"member": "N_O–Zn_Ga(0)", "note": "The Ga is on or near a site of its own, 1.9 Å from the nearest part of the defect, and has 3 O at 1.84 to 1.87 Å and 1 N at 1.93 Å. The site of O that holds N is of kind 2 of 3, which has 3 Ga at 1.84 to 1.94 Å in the perfect crystal. The site of Ga that holds Zn is of kind 1 of 2, which has 4 O at 1.84 to 1.87 Å in the perfect crystal.", "r²SCAN": -0.06, "HSE06": -0.04, "PBEsol": -0.06}, {"member": "S_O–Zn_Ga(-1)", "note": "The Ga is on or near a site of its own, 2.3 Å from the nearest part of the defect, and has 5 O at 1.94 to 2.13 Å and 1 S at 2.25 Å. The site of O that holds S is of kind 3 of 3, which has 3 Ga at 1.84 to 1.94 Å in the perfect crystal. The site of Ga that holds Zn is of kind 1 of 2, which has 4 O at 1.84 to 1.87 Å in the perfect crystal.", "r²SCAN": -0.38, "HSE06": -0.39, "PBEsol": -0.38}], "agreement": {"margin": 0.1, "all methods": {"on_each_member's_sign": {"agree": 1, "disagree": 0, "too_close_to_tell": 1}, "on_each_pair's_order": {"agree": 1, "disagree": 0}}, "HSE06 against r²SCAN": {"on_each_member's_sign": {"agree": 1, "disagree": 0, "too_close_to_tell": 1}, "on_each_pair's_order": {"agree": 1, "disagree": 0}, "mean_difference": 0.005, "mean_absolute_difference_as_percent_of_the_mean_size": 6.8, "mean_absolute_difference_in_changes_between_members_as_percent_of_their_mean_size": 9.4}, "PBEsol against r²SCAN": {"on_each_member's_sign": {"agree": 1, "disagree": 0, "too_close_to_tell": 1}, "on_each_pair's_order": {"agree": 1, "disagree": 0}, "mean_difference": 0.0, "mean_absolute_difference_as_percent_of_the_mean_size": 0.0, "mean_absolute_difference_in_changes_between_members_as_percent_of_their_mean_size": 0.0}}}]}